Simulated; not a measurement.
{"series": "Local modes of O_i in β-Ga₂O₃, by charge", "what_changes": "the charge", "about": "These values are gathered from the members' own records, and the series may have further members that aren't given here. A pair of members is compared in the methods that have both. The methods disagree on it if two put it in opposite orders, each by more than any stated margin, and it's otherwise too close to tell if one is within that margin. Signs are counted likewise. A percentage is null where the mean size is within the margin. Agreement between methods doesn't show that they're right.", "quantities": [{"quantity": "the harmonic wavenumber of the highest local vibrational mode of the defect's light atoms and their neighbours, in cm⁻¹", "methods_and_checks": ["Plane-wave PAW DFT in VASP, by finite displacements, in cells of 64 to 224 sites. Each method relaxes the defect itself, on one fixed lattice. A mode counts as local only outside the host's phonon bands, so a defect with none may still vibrate faster than one whose mode lies in a gap between them. Another method's value is for the mode that is highest in r²SCAN, though it may not be that method's own highest. It's r²SCAN's value times their ratio, which may be from a smaller cell or fewer k-points. A small v is a vacancy. For modes of heavier atoms, r²SCAN passed a check against 45 measured lines in semiconductors, with none in an oxide. It found no mode for one. Its harmonic values of the rest were 2.0% off on average and 9% at worst, and its changes between defects in one host were 8% off, with the right sign in 269 of the 270 that were over 3%. HSE06 was about 2% off, and PBEsol and RPBE 3 to 4% too low."], "members": [{"member": "-2", "note": "In r²SCAN no such mode was found. It probably has at least one mode outside the host's bands that wasn't calculated, and so isn't listed."}, {"member": "0", "note": "In r²SCAN it lies 25% above the host's phonon bands. The light atom with the largest share is O (52%), which is nearest to O at 1.45 Å and Ga at 1.91 Å.", "r²SCAN": 1013.0, "HSE06": 1101.0, "PBEsol": 994.0, "RPBE": 980.0}, {"member": "+1", "note": "In r²SCAN it lies 43% above the host's phonon bands. The light atom with the largest share is O (50%), which is nearest to O at 1.34 Å and Ga at 2.00 Å.", "r²SCAN": 1153.0, "HSE06": 1327.0, "PBEsol": 1104.0, "RPBE": 1094.0}], "agreement": {"margin": 10.0, "all methods": {"on_each_member's_sign": {"agree": 2, "disagree": 0}, "on_each_pair's_order": {"agree": 1, "disagree": 0}}, "HSE06 against r²SCAN": {"on_each_member's_sign": {"agree": 2, "disagree": 0}, "on_each_pair's_order": {"agree": 1, "disagree": 0}, "mean_difference": 131.0, "mean_absolute_difference_as_percent_of_the_mean_size": 12.1, "mean_absolute_difference_in_changes_between_members_as_percent_of_their_mean_size": 61.4}, "PBEsol against r²SCAN": {"on_each_member's_sign": {"agree": 2, "disagree": 0}, "on_each_pair's_order": {"agree": 1, "disagree": 0}, "mean_difference": -34.0, "mean_absolute_difference_as_percent_of_the_mean_size": 3.1, "mean_absolute_difference_in_changes_between_members_as_percent_of_their_mean_size": 21.4}, "RPBE against r²SCAN": {"on_each_member's_sign": {"agree": 2, "disagree": 0}, "on_each_pair's_order": {"agree": 1, "disagree": 0}, "mean_difference": -46.0, "mean_absolute_difference_as_percent_of_the_mean_size": 4.2, "mean_absolute_difference_in_changes_between_members_as_percent_of_their_mean_size": 18.6}}}]}